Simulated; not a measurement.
{"formula": "CaP2N4", "space_group": "Cc", "property": "dielectric response", "method": {"name": "r²SCAN perturbation theory, at 0 K", "program": "dft", "known_error": "In our tests against measurements, in r²SCAN, electronic permittivities of main-group and closed-shell compounds were typically 4% too high (65 crystals), and static ones under 20 were 4% off (85, mostly measured at room temperature)."}, "notes": ["The indices and the reflectance, at normal incidence, hold well below the gap and above the vibrations, and the polarisability is by Clausius and Mossotti's relation. A single permittivity is a mean over directions, and the single index and the reflectance follow from the mean electronic permittivity. The principal indices are listed lowest first, and the birefringence is their spread.", "Tensors have x along a and y in the plane of a and b, and a Born tensor is that of the atom at its site's listed position, with a row for each direction of the field. An element's sites are numbered in the structure's order.", "The listed frequencies are harmonic, at Γ and transverse, with each degenerate set given once. Stability away from Γ wasn't calculated.", "The static permittivity is for a cell that keeps its shape, so it leaves out any part from a piezoelectric strain.", "The remaining notes are on the crystal's structure and ground state.", "The gap in r²SCAN is typically 20 to 30% too narrow, by our tests."], "caution": "The crystal's structure or ground state is in some doubt; see the notes after the results.", "structure": {"cell": {"a": 6.896, "b": 11.502, "c": 5.325, "beta": 129.46}, "sites": [["Ca", "4a", 0, 0.1299, 0], ["P", "4a", 0.0099, 0.4793, 0.1313], ["P", "4a", 0.3095, 0.1853, 0.7864], ["N", "4a", 0.0294, 0.2367, 0.591], ["N", "4a", 0.1848, 0.492, 0.0233], ["N", "4a", 0.2685, 0.0626, 0.9044], ["N", "4a", 0.3978, 0.1561, 0.5649]], "relaxed_in": "r²SCAN", "starting_structure": "a guess, made by putting other elements into another crystal's structure, and relaxing or resizing it with learned potentials"}, "values": {"static_permittivity": 11.2, "electronic_permittivity": 4.17, "ionic_permittivity": 7.03, "refractive_index": 2.04, "principal_refractive_indices": [2.022, 2.045, 2.057], "birefringence": 0.035, "reflectance_below_the_gap": 0.117, "electronic_polarisability_Å3_per_formula_unit": 10.0, "static_permittivity_tensor": [[9.24, 0, -0.93], [0, 13.3, 0], [-0.93, 0, 11.0]], "electronic_permittivity_tensor": [[4.21, 0, 0.03], [0, 4.09, 0], [0.03, 0, 4.2]], "born_charges_e": [{"site": "Ca", "mean": 2.54, "tensor": [[2.72, -0.01, 0.06], [-0.08, 2.31, 0.01], [0.01, 0.17, 2.59]]}, {"site": "P1", "mean": 3.5, "tensor": [[3.13, 0.52, -1.0], [0.2, 3.66, -0.25], [-0.83, -0.37, 3.71]]}, {"site": "P2", "mean": 4.0, "tensor": [[3.99, 0.14, 0.87], [-0.51, 4.03, 0.39], [0.8, -0.02, 3.97]]}, {"site": "N1", "mean": -2.72, "tensor": [[-2.71, 0.75, -1.03], [0.87, -2.44, 1.23], [-1.09, 1.1, -3.03]]}, {"site": "N2", "mean": -2.38, "tensor": [[-2.55, -0.08, 0.65], [-0.15, -1.64, 0.43], [0.62, 0.42, -2.96]]}, {"site": "N3", "mean": -2.48, "tensor": [[-2.32, -0.07, 0.11], [0.14, -3.01, 0.62], [-0.03, 0.77, -2.11]]}, {"site": "N4", "mean": -2.45, "tensor": [[-2.27, 0.46, 0.34], [0.83, -2.92, -0.12], [0.52, -0.15, -2.17]]}], "infrared_active_frequencies_cm-1": [119, 133, 159, 194, 215, 222, 246, 259, 285, 328, 358, 370, 394, 398, 409, 447, 466, 470, 506, 514, 522, 566, 658, 672, 751, 770, 771, 819, 819, 852, 880, 901, 906, 918, 1012, 1049, 1071, 1137, 1232], "permittivity_that_each_adds": [1.74, 0.6, 0.21, 0.21, 0.51, 0.01, 0.28, 0.0, 0.18, 0.0, 0.02, 0.14, 0.13, 0.25, 0.08, 0.05, 0.13, 0.3, 0.12, 0.17, 0.0, 0.04, 0.09, 0.0, 0.08, 0.03, 0.07, 0.14, 0.33, 0.0, 0.14, 0.06, 0.29, 0.08, 0.02, 0.17, 0.31, 0.02, 0.01], "other_optical_frequencies_cm-1": [], "highest_polar_longitudinal_frequency_cm-1": 1246}, "ground_state": {"method": "r²SCAN", "program": "dft", "energy_above_hull_meV_per_atom": 77, "magnetic_order": "none"}, "notes_on_the_results": {"notes": ["Of the 7.03 that the ions add to the mean permittivity, 1.74 comes from the vibration at 119 cm⁻¹ (kinetic energy 80% Ca and 10% P) and 0.60 from that at 133 cm⁻¹ (58% N, 27% Ca and 15% P). The polar vibrations' mean frequency, weighted by what each adds and taken over inverse squares, is 188 cm⁻¹.", "The lowest optical vibration's kinetic energy is 80% Ca and 10% P, and the highest one's 91% N.", "The remaining notes are on the crystal's structure and ground state.", "The crystal lies 77 meV per atom above another structure of this formula, one from our own calculations in space group Ama2."]}, "run_times": {"this_property": ["r²SCAN DFPT Γ-point phonons, permittivity and Born charges with their ground state (14 atoms, 60 k-points, further k-points of its own for the field's response): 24 s on 16 vCPUs (AMD EPYC)."]}}